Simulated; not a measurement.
{"series": "Pairs of Zn on a site of Ga with a defect on a site of In in crystalline InGaZnO4 with Ga and Zn ordered, at the charge 0", "what_changes": "the partner", "about": "These values are gathered from the members' own records, and the series may have further members that aren't given here. A pair of members is compared in the methods that have both. The methods disagree on it if two put it in opposite orders, each by more than any stated margin, and it's otherwise too close to tell if one is within that margin. Signs are counted likewise. A percentage is null where the mean size is within the margin. Agreement between methods doesn't show that they're right.", "quantities": [{"quantity": "the relaxation volume, in Å³", "methods_and_checks": ["Plane-wave PAW DFT, from supercells' stresses, with each method on its own lattice. Against measurements, and as a share of their mean size, HSE06 missed the volumes of 12 dopants in Si, Ge, GaAs and diamond by 20% on average, the pressure shifts of 16 levels in Si, Ge, GaAs and InP by 19%, and the traceless dipoles of 6 defects in Si and diamond by 26%, with every clear sign right. Most of those levels' shifts are largely the band's own. No other host was checked, and so no oxide or nitride."], "members": [{"member": "Hf on a site of In", "HSE06": 1.8, "DD-r²SCAN": 1.8, "r²SCAN": 1.2, "HSEsol": 1.4}, {"member": "Sn on a site of In", "HSE06": 1.6, "DD-r²SCAN": 1.2, "r²SCAN": 1.2, "HSEsol": 1.1}, {"member": "W on a site of In", "HSE06": 0.7, "DD-r²SCAN": 0.6, "r²SCAN": 0.3}], "agreement": {"margin": 0.7, "all methods": {"on_each_member's_sign": {"agree": 2, "disagree": 0, "too_close_to_tell": 1}, "on_each_pair's_order": {"agree": 1, "disagree": 0, "too_close_to_tell": 2}}, "DD-r²SCAN against HSE06": {"on_each_member's_sign": {"agree": 2, "disagree": 0, "too_close_to_tell": 1}, "on_each_pair's_order": {"agree": 1, "disagree": 0, "too_close_to_tell": 2}, "mean_difference": -0.167, "mean_absolute_difference_as_percent_of_the_mean_size": 12.2, "mean_absolute_difference_in_changes_between_members_as_percent_of_their_mean_size": 36.4}, "r²SCAN against HSE06": {"on_each_member's_sign": {"agree": 2, "disagree": 0, "too_close_to_tell": 1}, "on_each_pair's_order": {"agree": 2, "disagree": 0, "too_close_to_tell": 1}, "mean_difference": -0.467, "mean_absolute_difference_as_percent_of_the_mean_size": 34.1, "mean_absolute_difference_in_changes_between_members_as_percent_of_their_mean_size": 18.2}, "HSEsol against HSE06": {"on_each_member's_sign": {"agree": 2, "disagree": 0}, "on_each_pair's_order": {"agree": 0, "disagree": 0, "too_close_to_tell": 1}, "mean_difference": -0.45, "mean_absolute_difference_as_percent_of_the_mean_size": 26.5, "mean_absolute_difference_in_changes_between_members_as_percent_of_their_mean_size": null}}}]}